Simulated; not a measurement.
{"material": "P4₂/nmc HfO₂(001) on Pm-3m BaSnO₃(100)", "family": "junctions of semiconductors and insulators", "design": {"substrate": "BaSnO3", "film": "HfO2 P4_2/nmc", "fit": 1}, "method": "One abrupt interface between two stoichiometric slabs in vacuum, at 0 K, with the film strained to the substrate. Indices are on the axes of each space group's standard setting. Each crystal was relaxed beforehand in r²SCAN+rVV10 in VASP. The learned potential PET-MAD ranked its faces and endings, and with D3 chose the arrangement, and but for magnetic metals and some other magnets set the film's thinning and inner displacements and each slab's far face, which DFT holds as they are. r²SCAN+rVV10 in our DFT code (PAW, 480 eV, dipole correction) relaxed up to 6 Å on each side of the interface, and the same atoms of each slab alone, for up to three pairs of endings. The values are those of the pair with the highest work of separation less the cost of its two cuts, which is the potential's less what the bare slabs gain in DFT. Band edges are those of the unstrained bulk crystals in HSE06, plus any spin–orbit shift from r²SCAN in VASP, lined up by the atoms' potentials in each slab's middle, and followed to the interface along any field there.", "check_against_measurements": {"summary": "The valence offsets were compared with published measurements on 103 pairs, whatever face was measured, and the conduction offsets on 40, many of them derived from measured gaps. They were 0.91 and 0.93 eV off (root mean square). Half of the valence offsets were within 0.38 eV, but 19 missed by over 1 eV, and the worst by 3.9 eV. Sorted afterwards, those with a face that is said to be made neutral by a partly filled plane, or with a warning of a field, did no better than predicting no change, and those with a gap of over 6 eV were about 1.2 eV off. The work and the dipole are unchecked. About a fifth of the library was added after this comparison: most of its magnets, ordered alloys and semimetals, every crystal of over 24 atoms, and those with Pr, Nd or a noble gas.", "properties": {"valence offset": {"bar": "missed, with a mean error in a change of 0.92 eV, against a bar of 0.35 and 1.76 for predicting no change", "least_change_taken_as_resolved": "0.95 eV"}, "conduction offset": {"bar": "missed, with a mean error in a change of 0.70 eV, against a bar of 0.35 and 1.42 for predicting no change", "least_change_taken_as_resolved": "0.95 eV"}}}, "warnings": ["Nothing tests how far the two crystals would react in time, or whether this interface could be grown. Other faces, endings or oxygen contents can give very different values."], "caution": "Some of these results are doubtful; see the notes after them.", "substrate": {"formula": "BaSnO3", "space_group": "Pm-3m", "lattice_lengths_A": [4.123, 4.123, 4.123], "face": "(100)", "cells_in_the_ending": 1, "outer_planes_before_relaxing": "SnO₂, BaO at 2.1 Å", "on_the_relaxed_bare_face": "each element's outermost atom lies at a depth of 0.0 Å for O, 0.0 Å for Sn and 2.0 Å for Ba", "hse06_gap_eV": 2.58, "r2scan_rvv10_gap_without_spin_orbit_coupling_eV": 1.63, "spin_orbit_coupling_included": true, "bare_ionisation_energy_eV": 6.92, "bare_electron_affinity_eV": 4.34}, "film": {"formula": "HfO2", "space_group": "P4_2/nmc", "lattice_lengths_A": [3.564, 3.564, 5.152], "face": "(001)", "cells_in_the_ending": 1, "outer_planes_before_relaxing": "O, Hf at 1.0 Å, O at 2.1 Å, O at 2.6 Å", "on_the_relaxed_bare_face": "each element's outermost atom lies at a depth of 0.0 Å for O and 0.8 Å for Hf", "note": "The lattice lengths are the unstrained crystal's, and the bare levels the strained film's.", "hse06_gap_eV": 6.3, "r2scan_rvv10_gap_without_spin_orbit_coupling_eV": 5.16, "spin_orbit_coupling_included": true, "bare_ionisation_energy_eV": 8.76, "bare_electron_affinity_eV": 2.45}, "fit": "5 cells of HfO₂(001) on 4 of BaSnO₃(100), with [2-10] along [010], in 68.0 Å² and 205 atoms; the film is strained by +3.5% and +3.5% in the plane and −1.2% along its normal", "values": {"valence_offset_eV": -0.95, "conduction_offset_eV": 2.77, "work_of_separation_J_per_m2": 1.69, "shortest_distance_across_A": 1.99, "interface_dipole_eV": 0.88, "alignment": "straddling (type I), with the lower conduction edge in BaSnO₃ and the higher valence edge in BaSnO₃"}, "standard_errors": {}, "definitions": {"valence_offset_eV": "The film's valence edge less the substrate's.", "conduction_offset_eV": "The film's conduction edge less the substrate's.", "work_of_separation_J_per_m2": "The energy to part the interface into two relaxed slabs, with the film still strained.", "shortest_distance_across_A": "The shortest distance between an atom of the substrate and one of the film.", "interface_dipole_eV": "How far joining raises the film's levels against the substrate's, from where a common vacuum level puts them."}, "search": ["the learned potential PET-MAD, with D3's dispersion, relaxed 32 placings of 2 pairs of endings, and has a work of separation of 1.62 J/m² for this one", "BaSnO₃ ends, before relaxing and in one cell of its face, in SnO₂, BaO at 2.1 Å", "HfO₂ ends, before relaxing and in one cell of its face, in O, Hf at 1.0 Å, O at 2.1 Å, O at 2.6 Å"], "other_endings": ["in the same DFT with BaSnO₃ ending in BaO, SnO₂ at 2.1 Å, which ranks 0.67 J/m² behind: valence offset −1.07 eV, conduction offset +2.65 eV, dipole +2.76 eV and work of separation 1.03 J/m², with a bare ionisation energy of 4.93 eV for BaSnO₃ and Hf–O nearest across (its joined cell's furthest atom, of O, moved 2.43 Å; less sure, for a rearranged joined cell, a rearranged bare slab, the start of a reaction or of mixing and a slab that may have changed form)"], "bonding": "shortest distance across 1.99 Å (Hf–O, the film's atom first); contacts within 1.17 times their covalent radii and 0.7 Å of both atoms' shortest: Hf–O 4.4 per nm² at 1.99–2.16 Å, O–Sn 5.9 per nm² at 2.00–2.32 Å", "structure": {"cell_A": [[8.247, 0.0, 0.0], [0.0, 8.247, 0.0], [0.0, 0.0, 51.2]], "symbols": "Ba O Sn O O Ba O Sn O O Ba O Sn O O Ba O Sn O O Ba O Sn O O Ba O Sn O O Ba O Sn O O Ba O Sn O O Ba O Sn O O Ba O Sn O O Ba O Sn O O Ba O Sn O O Ba O Sn O O Ba O Sn O O Ba O Sn O O Ba O Sn O O Ba O Sn O O Ba O Sn O O Ba O Sn O O Ba O Sn O O O Hf O O Hf O O Hf O O Hf O O Hf O O Hf O O Hf O O Hf O O Hf O O Hf O O Hf O O Hf O O Hf O O Hf O O Hf O O Hf O O Hf O O Hf O O Hf O O Hf O O Hf O O Hf O O Hf O O Hf O O Hf O O Hf O O Hf O O Hf O O Hf O O Hf O O Hf O O Hf O O Hf O O Hf O O Hf O", "substrate_atoms": 100, "positions_from_the_learned_potential_A": [[0.0, 8.25, 6.72], [2.06, 2.06, 6.59], [2.06, 2.06, 8.63], [0.0, 2.06, 8.65], [2.06, 8.24, 8.65], [8.24, 8.24, 10.73], [2.06, 2.06, 10.7], [2.06, 2.06, 12.77], [0.0, 2.06, 12.77], [2.06, 0.0, 12.77], [0.0, 0.0, 14.83], [2.06, 2.06, 14.83], [2.06, 2.06, 16.89], [0.0, 2.06, 16.89], [2.06, 0.0, 16.89], [0.0, 0.0, 18.95], [2.06, 2.06, 18.95], [2.07, 2.07, 21.01], [8.24, 2.07, 21.1], [2.05, 8.25, 20.97], [0.08, 8.21, 22.99], [2.28, 2.05, 23.1], [1.88, 2.0, 25.16], [8.22, 2.09, 24.67], [2.13, 8.2, 24.86], [0.0, 4.12, 6.72], [2.06, 6.18, 6.59], [2.06, 6.18, 8.63], [0.0, 6.18, 8.65], [2.06, 4.12, 8.65], [8.24, 4.12, 10.73], [2.06, 6.19, 10.7], [2.06, 6.18, 12.77], [0.0, 6.18, 12.77], [2.06, 4.12, 12.77], [0.0, 4.12, 14.83], [2.06, 6.18, 14.83], [2.06, 6.18, 16.89], [0.0, 6.18, 16.89], [2.06, 4.12, 16.89], [0.0, 4.12, 18.95], [2.06, 6.18, 18.95], [2.07, 6.18, 20.98], [0.0, 6.19, 21.03], [2.06, 4.12, 21.01], [0.04, 4.17, 23.05], [2.17, 6.17, 23.05], [2.03, 6.18, 25.11], [0.0, 6.23, 24.97], [2.08, 4.12, 24.96], [4.12, 8.25, 6.72], [6.18, 2.06, 6.59], [6.18, 2.06, 8.63], [4.12, 2.06, 8.65], [6.19, 8.24, 8.65], [4.12, 8.24, 10.73], [6.18, 2.06, 10.7], [6.18, 2.06, 12.77], [4.12, 2.06, 12.77], [6.18, 0.0, 12.77], [4.12, 0.0, 14.83], [6.18, 2.06, 14.83], [6.18, 2.06, 16.89], [4.12, 2.06, 16.89], [6.18, 0.0, 16.89], [4.12, 0.0, 18.95], [6.18, 2.06, 18.95], [6.17, 2.08, 21.01], [4.13, 2.05, 20.93], [6.2, 0.0, 21.09], [4.07, 8.23, 22.99], [5.91, 2.33, 23.11], [6.29, 2.0, 25.05], [3.53, 2.06, 26.33], [6.13, 0.07, 24.61], [4.12, 4.12, 6.72], [6.18, 6.18, 6.59], [6.18, 6.18, 8.63], [4.12, 6.18, 8.65], [6.19, 4.12, 8.65], [4.12, 4.12, 10.73], [6.18, 6.19, 10.7], [6.18, 6.18, 12.77], [4.12, 6.18, 12.77], [6.18, 4.12, 12.77], [4.12, 4.12, 14.83], [6.18, 6.18, 14.83], [6.18, 6.18, 16.89], [4.12, 6.18, 16.89], [6.18, 4.12, 16.89], [4.12, 4.12, 18.95], [6.18, 6.18, 18.95], [6.18, 6.17, 21.02], [4.13, 6.19, 21.0], [6.2, 4.13, 20.94], [4.05, 4.16, 23.1], [6.09, 5.96, 23.15], [6.29, 6.37, 25.17], [4.3, 6.28, 25.6], [5.96, 3.92, 25.76], [2.44, 1.53, 44.61], [3.24, 8.17, 43.77], [5.01, 0.5, 42.97], [2.76, 0.9, 41.9], [4.51, 1.46, 41.05], [5.54, 8.2, 40.17], [3.37, 0.91, 39.29], [4.49, 7.66, 38.36], [6.14, 0.23, 37.36], [3.67, 1.06, 36.82], [5.32, 1.88, 35.81], [6.14, 0.23, 34.81], [3.67, 1.06, 34.27], [4.49, 7.66, 33.27], [6.33, 8.13, 32.29], [3.97, 0.48, 31.48], [5.71, 1.3, 30.67], [6.34, 7.93, 29.68], [3.65, 8.2, 28.69], [4.32, 6.56, 27.69], [6.31, 7.08, 27.15], [4.09, 6.47, 44.61], [4.89, 4.87, 43.77], [6.66, 5.45, 42.97], [4.41, 5.84, 41.9], [6.15, 6.41, 41.05], [7.19, 4.9, 40.17], [5.02, 5.86, 39.29], [6.14, 4.36, 38.36], [7.79, 5.18, 37.36], [5.32, 6.0, 36.82], [6.96, 6.83, 35.81], [7.79, 5.18, 34.81], [5.32, 6.01, 34.27], [6.14, 4.36, 33.27], [7.83, 5.09, 32.38], [5.5, 5.4, 31.36], [7.3, 6.33, 30.7], [7.98, 4.58, 29.86], [5.11, 4.91, 28.56], [6.48, 3.53, 27.81], [8.14, 4.3, 27.22], [7.39, 8.12, 44.61], [8.19, 6.52, 43.77], [1.71, 7.1, 42.97], [7.71, 7.49, 41.9], [1.21, 8.06, 41.05], [2.25, 6.55, 40.17], [0.08, 7.51, 39.29], [1.19, 6.01, 38.36], [2.84, 6.83, 37.36], [0.37, 7.65, 36.82], [2.02, 0.23, 35.81], [2.84, 6.83, 34.81], [0.37, 7.66, 34.27], [1.19, 6.01, 33.27], [2.99, 6.58, 32.33], [0.67, 7.23, 31.58], [2.45, 7.67, 30.56], [2.95, 5.92, 29.64], [0.37, 6.97, 29.01], [1.16, 5.19, 28.38], [2.35, 6.16, 27.1], [0.79, 4.82, 44.61], [1.59, 3.22, 43.77], [3.36, 3.8, 42.97], [1.11, 4.2, 41.9], [2.86, 4.76, 41.05], [3.89, 3.25, 40.17], [1.72, 4.21, 39.29], [2.84, 2.71, 38.36], [4.49, 3.53, 37.36], [2.02, 4.35, 36.82], [3.67, 5.18, 35.81], [4.49, 3.53, 34.81], [2.02, 4.36, 34.27], [2.84, 2.71, 33.27], [4.64, 3.15, 32.23], [2.26, 3.87, 31.55], [4.0, 4.29, 30.44], [4.57, 2.53, 29.48], [2.12, 3.5, 28.99], [2.81, 1.72, 28.16], [6.33, 1.62, 27.02], [5.74, 3.17, 44.61], [6.54, 1.57, 43.77], [0.06, 2.15, 42.97], [6.06, 2.55, 41.9], [7.8, 3.11, 41.05], [0.6, 1.6, 40.17], [6.67, 2.56, 39.29], [7.79, 1.06, 38.36], [1.19, 1.88, 37.36], [6.97, 2.7, 36.82], [0.37, 3.53, 35.81], [1.2, 1.88, 34.81], [6.97, 2.71, 34.27], [7.79, 1.06, 33.27], [1.29, 1.69, 32.35], [7.17, 2.31, 31.68], [0.69, 2.78, 30.61], [1.58, 1.13, 29.84], [7.33, 2.07, 29.2], [7.61, 0.32, 28.04], [1.06, 1.18, 27.22]], "relaxed_positions_A": [[0.0, 8.25, 6.72], [2.06, 2.06, 6.59], [2.06, 2.06, 8.63], [0.0, 2.06, 8.65], [2.06, 8.24, 8.65], [8.24, 8.24, 10.73], [2.06, 2.06, 10.7], [2.06, 2.06, 12.77], [0.0, 2.06, 12.77], [2.06, 0.0, 12.77], [0.0, 0.0, 14.83], [2.06, 2.06, 14.83], [2.06, 2.06, 16.89], [0.0, 2.06, 16.89], [2.06, 0.0, 16.89], [0.0, 0.0, 18.95], [2.06, 2.06, 18.95], [2.07, 2.06, 21.02], [8.24, 2.07, 21.09], [2.05, 8.24, 20.96], [0.07, 8.21, 22.99], [2.27, 2.05, 23.09], [1.86, 1.99, 25.17], [8.21, 2.09, 24.65], [2.12, 8.2, 24.83], [0.0, 4.12, 6.72], [2.06, 6.18, 6.59], [2.06, 6.18, 8.63], [0.0, 6.18, 8.65], [2.06, 4.12, 8.65], [8.24, 4.12, 10.73], [2.06, 6.19, 10.7], [2.06, 6.18, 12.77], [0.0, 6.18, 12.77], [2.06, 4.12, 12.77], [0.0, 4.12, 14.83], [2.06, 6.18, 14.83], [2.06, 6.18, 16.89], [0.0, 6.18, 16.89], [2.06, 4.12, 16.89], [0.0, 4.12, 18.95], [2.06, 6.18, 18.95], [2.07, 6.18, 20.99], [-0.0, 6.19, 21.02], [2.05, 4.12, 21.0], [0.03, 4.17, 23.06], [2.17, 6.16, 23.03], [2.03, 6.17, 25.1], [0.0, 6.24, 24.95], [2.07, 4.12, 24.94], [4.12, 8.25, 6.72], [6.18, 2.06, 6.59], [6.18, 2.06, 8.63], [4.12, 2.06, 8.65], [6.19, 8.24, 8.65], [4.12, 8.24, 10.73], [6.18, 2.06, 10.7], [6.18, 2.06, 12.77], [4.12, 2.06, 12.77], [6.18, 0.0, 12.77], [4.12, 0.0, 14.83], [6.18, 2.06, 14.83], [6.18, 2.06, 16.89], [4.12, 2.06, 16.89], [6.18, 0.0, 16.89], [4.12, 0.0, 18.95], [6.18, 2.06, 18.95], [6.17, 2.08, 21.02], [4.12, 2.05, 20.93], [6.2, 0.0, 21.08], [4.07, 8.23, 23.01], [5.91, 2.33, 23.1], [6.28, 2.0, 25.06], [3.52, 2.04, 26.31], [6.13, 0.07, 24.61], [4.12, 4.12, 6.72], [6.18, 6.18, 6.59], [6.18, 6.18, 8.63], [4.12, 6.18, 8.65], [6.19, 4.12, 8.65], [4.12, 4.12, 10.73], [6.18, 6.19, 10.7], [6.18, 6.18, 12.77], [4.12, 6.18, 12.77], [6.18, 4.12, 12.77], [4.12, 4.12, 14.83], [6.18, 6.18, 14.83], [6.18, 6.18, 16.89], [4.12, 6.18, 16.89], [6.18, 4.12, 16.89], [4.12, 4.12, 18.95], [6.18, 6.18, 18.95], [6.18, 6.17, 21.03], [4.13, 6.19, 20.99], [6.2, 4.13, 20.92], [4.05, 4.16, 23.12], [6.09, 5.97, 23.13], [6.29, 6.37, 25.17], [4.29, 6.28, 25.59], [5.97, 3.93, 25.76], [2.44, 1.51, 44.58], [3.25, 8.16, 43.74], [5.02, 0.49, 42.94], [2.77, 0.89, 41.87], [4.51, 1.45, 41.02], [5.55, 8.18, 40.14], [3.38, 0.9, 39.26], [4.5, 7.64, 38.33], [6.15, 0.22, 37.33], [3.68, 1.04, 36.79], [5.32, 1.87, 35.78], [6.15, 0.22, 34.78], [3.68, 1.05, 34.24], [4.5, 7.64, 33.24], [6.34, 8.12, 32.26], [3.97, 0.48, 31.46], [5.71, 1.3, 30.66], [6.34, 7.93, 29.66], [3.66, 8.2, 28.68], [4.32, 6.56, 27.69], [6.31, 7.08, 27.14], [4.09, 6.46, 44.58], [4.89, 4.86, 43.74], [6.67, 5.44, 42.94], [4.42, 5.83, 41.87], [6.16, 6.4, 41.02], [7.2, 4.89, 40.14], [5.03, 5.85, 39.26], [6.15, 4.35, 38.33], [7.8, 5.17, 37.33], [5.32, 5.99, 36.79], [6.97, 6.82, 35.78], [7.8, 5.17, 34.78], [5.33, 6.0, 34.24], [6.15, 4.35, 33.24], [7.84, 5.08, 32.34], [5.51, 5.4, 31.35], [7.3, 6.33, 30.68], [7.97, 4.58, 29.83], [5.13, 4.91, 28.56], [6.51, 3.55, 27.81], [8.17, 4.29, 27.2], [7.39, 8.11, 44.58], [8.19, 6.51, 43.74], [1.72, 7.09, 42.94], [7.72, 7.48, 41.87], [1.21, 8.05, 41.02], [2.25, 6.54, 40.14], [0.08, 7.5, 39.26], [1.2, 5.99, 38.33], [2.85, 6.82, 37.33], [0.38, 7.64, 36.79], [2.02, 0.22, 35.78], [2.85, 6.82, 34.78], [0.38, 7.64, 34.24], [1.2, 5.99, 33.24], [2.99, 6.57, 32.3], [0.67, 7.22, 31.56], [2.45, 7.67, 30.55], [2.96, 5.92, 29.62], [0.38, 6.98, 29.0], [1.17, 5.19, 28.38], [2.35, 6.16, 27.09], [0.8, 4.81, 44.58], [1.6, 3.21, 43.74], [3.37, 3.79, 42.94], [1.12, 4.18, 41.87], [2.86, 4.75, 41.02], [3.9, 3.24, 40.14], [1.73, 4.2, 39.26], [2.85, 2.7, 38.33], [4.5, 3.52, 37.33], [2.03, 4.34, 36.79], [3.67, 5.17, 35.78], [4.5, 3.52, 34.78], [2.03, 4.35, 34.24], [2.85, 2.7, 33.24], [4.65, 3.14, 32.19], [2.26, 3.87, 31.53], [4.0, 4.3, 30.42], [4.57, 2.53, 29.46], [2.13, 3.5, 28.98], [2.83, 1.72, 28.15], [6.35, 1.64, 27.02], [5.74, 3.16, 44.58], [6.54, 1.56, 43.74], [0.07, 2.14, 42.94], [6.07, 2.53, 41.87], [7.81, 3.1, 41.02], [0.6, 1.59, 40.14], [6.68, 2.55, 39.26], [7.8, 1.05, 38.33], [1.2, 1.87, 37.33], [6.97, 2.69, 36.79], [0.37, 3.52, 35.78], [1.2, 1.87, 34.78], [6.97, 2.7, 34.24], [7.8, 1.05, 33.24], [1.29, 1.67, 32.32], [7.18, 2.31, 31.67], [0.7, 2.77, 30.6], [1.57, 1.13, 29.81], [7.34, 2.07, 29.19], [7.62, 0.33, 28.04], [1.07, 1.18, 27.2]], "largest_force_eV_per_A": 0.06}, "notes_on_the_results": {"warnings": ["In the slab of HfO₂, the elements' potentials have shifted from the bulk's by amounts that differ by 0.26 eV, and their mean places its edges.", "The joined cell has rearranged, moving an atom of O in BaSnO₃ by 1.3 Å and an atom of O in HfO₂ by 2.6 Å, and another search could end elsewhere.", "The crystals have begun to react or mix, and the values include that. These atoms have lost at least half of their shortest bonds to their own crystal, and are bonded to the other: 1 O of BaSnO₃ (from Sn to Hf).", "Alone, the slab of HfO₂ has rearranged, moving an atom of Hf by 1.4 Å, much as in the joined cell. Its bare levels are that slab's, and the work is measured against it.", "In the joined cell, through much of the slab of HfO₂, some distances between neighbours have changed by about 0.6 Å beyond any strain, so it may no longer have the structure that is named."]}, "run_times": ["structure search with the learned potential PET-MAD and D3 (205 atoms): 583 s on 16 vCPUs (Intel Xeon).", "r²SCAN+rVV10 potentials and edges of a bulk crystal in our DFT code, 2 runs (5 to 6 atoms): 4 to 8 s each on 16 vCPUs (AMD EPYC).", "HSE06 band edges of a bulk crystal in our DFT code, 2 runs (5 to 6 atoms): 6 to 7 s each on 16 vCPUs (AMD EPYC).", "r²SCAN+rVV10 relaxation of a slab in our DFT code, 5 runs (100 to 205 atoms): 38 to 732 s each on 16 vCPUs (AMD EPYC, Intel Xeon).", "r²SCAN+rVV10 single point of a slab in our DFT code, 2 runs (205 atoms): 276 to 312 s each on 60 vCPUs (Intel Xeon).", "r²SCAN+rVV10 single point of a slab in our DFT code, 3 runs (100 to 105 atoms): 48 to 106 s each on 16 vCPUs (AMD EPYC)."]}